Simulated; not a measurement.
{"film": "amorphous In–Zn oxide (In:Zn = 1:5)", "defect": "one Cl in place of an O", "series": "Cl atoms in place of O in amorphous In–Zn oxide (In:Zn = 1:5), from site to site", "method": "Plane-wave PAW DFT in our DFT code, at the one k-point (¼, ¼, ¼) and at the film's own fixed lattice. r²SCAN found the structures, with the middle of a smooth cutoff at 330 eV in the searches and then at 540 eV. HSE06, DD-PBE0 and HISS are single points at those structures, at 510 eV. DD-PBE0 has 1/ε∞ = 0.253 of exact exchange, by the film's calculated ε∞, and HISS is a double range-separated hybrid. An even number of electrons was relaxed without spin, and then tested for a lower magnetic state in r²SCAN, but not in the hybrids. \"HSE06, relaxed\" is no single point, but has each structure converged again in HSE06. At each charge DFT relaxed starting structures about the site. Where a first round of those gave a form of the wanted sort, with an even number of electrons, a learned potential proposed more. The lowest form of that sort was taken, which needn't be the lowest in the cell. Where hops were searched, it then settled, step by step, into any lower minimum that it reaches with its charge kept, either over less than 0.2 eV or, if that minimum is no hop away, by a way no higher than its lowest hop. The film wasn't annealed about it. At +1 it's the ion Cl⁻ at the chosen O's site, or within 2.5 Å of it. At −1, r²SCAN searched for a form that traps two further electrons on metals, of which one lies within 4.2 Å of that site or of the ion. Where there is none, or the level (+1/−1) lies over the conduction edge, it's a shallow donor as far as this search shows, and any such trap is at most metastable. Its starts had the ion at or beside its site, so that form and level are for an ion that has had no time to diffuse away. Parting into a neutral vacancy and a distant ion is often lower, and is estimated apart, where both were calculated. That adds the vacancy's formation energy to that of the added ion that is its cell's lowest in r²SCAN, with no interaction or barrier. Charge 0 wasn't searched, since all three traps of one electron that we tested gave it to the band in a larger cell. A hop moves the defect by over 1.5 Å, or changes which anions are bonded to each other. It keeps its charge all the way, and in r²SCAN has a barrier back of at least 0.15 eV. Ways on which the charge leaves for a band weren't aimed at, and don't count. A move of under 2.5 Å counts only if the ion both loses a metal and gains one. Changing places with an O was hardly searched. A hop may only cross the void that it's in, and leaving that can take several times as much, so the lowest doesn't show how mobile it is. Its hops were aimed at places between the film's atoms. Most leave its own site vacant, though an O may move in. Those by way of a second vacancy, which may be far lower, weren't searched. A hop's barrier is r²SCAN's highest saddle over the start, with no zero-point energy or correction for images. Where it has several, those within 0.1 eV of that one were tested too, and some lower ones, as where its prefactor is large. Its rate adds the waiting time over any of them that lengthens the wait by a quarter or more in some method. An untested one may still be the slowest. A rate is along that one way, and counts no time in any minimum but the start. A hop's end may fall further. A single hop may be undone, so these aren't the activation energies of diffusion. Climbing-image nudged elastic bands (NEBs) ran towards the likeliest neighbouring minima. A saddle was sought at each hump, and any that converged was relaxed down both sides, until saddles, or NEBs with no hump, joined the two ends, or a few rounds had run. The lowest hops found are given, with each sort of end in turn. Rates are from harmonic transition-state theory with quantum modes and no thermal expansion, times Skodje and Truhlar's tunnelling factor for a parabolic barrier. A prefactor is one saddle's rate divided by exp(−barrier/kT), so it includes the zero-point energy, which the barrier leaves out. Every method's rate has r²SCAN's prefactor, in which any other mode within 15 cm⁻¹ of zero counts as 15. The modes are the whole cell's, at the lower cutoff. Structures and charges are r²SCAN's. A way that was still unjoined after a few rounds of NEBs was dropped, unless those put it under every joined hop, in which case more were run. In, Ga and Zn count as bonded to O, F or N within 2.65, 2.35 and 2.5 Å, and to Cl within 0.35 more. Two anions are bonded within 2.1 Å, or 2.3 with Cl. A metal's count of O leaves out an added O₂. Its bond to O is broken or made if it passes that length by 0.15 Å on both sides.", "film's_making": "The film is modelled by 6 cubic, periodic and stoichiometric cells of 150 atoms, with no surface and no hydrogen of their own. A learned potential cooled each from a melt, at 30 K/ps from 1,900 to 700 K, at no pressure. Most compositions were cooled more slowly, but those like this one then tend to crystallise. 2 more of this film's cells were dropped for beginning to crystallise. r²SCAN relaxed the cells to zero pressure, though a cube keeps a shear stress of about 1 GPa, and aged them: it put a vacancy (neutral, and +2) or a proton at each O, or a hydride beside each metal atom, relaxed, undid that and relaxed again, and kept any form that was over 0.04 eV lower with no O–O or metal–metal bond. A wider search can still find lower ones. A sputtered or ALD film isn't made so, and its structure may differ.", "known_errors": "At 14 sites of seven such defects in two compositions, r²SCAN's search was repeated with about twice the starts and paths. Two, of F and Cl in an O's place, found lower starts and hadn't ended. Of the others' 14 lowest barriers, eight stayed within 0.05 eV, and six fell, by 3 to 23%, so a lower hop is often missed. Converged again in cells four times as large, in r²SCAN at the lower cutoff, 13 barriers moved by 0.06 eV (root mean square; 4% of their mean), and one of them by about 20%. Another, which moves 26 atoms, didn't converge there. At the same structures, 94 r²SCAN barriers, none of them O₂'s, differed in VASP by 0.05 eV (root mean square; 4% of their mean), and the oxide ion's by 9%. Against the RPA at the same structures, 131 barriers of F, Cl, N₂ and the oxide ion differed by 8% in r²SCAN, 4% in HSE06, 5% in DD-PBE0 and 14% in HISS (root mean squares, over their mean of 1.3 eV). These defects' prefactors weren't tested, and nor was the harmonic approximation.", "lab_check": "We know of no measured barrier or rate that is surely this defect's, so these values are unchecked.", "cell": {"atoms": "In12 Zn60 O78", "side_Å": 12.29, "film's_density_g/cm³": 5.92}, "site": "cell 4, site 113 (Zn4), an O that was chosen at random, apart from its cell's others", "charges": [{"charge": "+1", "start": {"it_is": "a chloride ion", "its_anions": [{"atom": "Cl", "its_metals_(and_how_many_O_each_has)": "Zn at 2.44 Å (3 O), Zn at 2.44 Å (3 O), Zn at 2.44 Å (3 O), Zn at 2.82 Å (4 O)", "Bader_charge_e": -0.66}]}, "search": "36 relaxations at neighbouring places, 23 NEBs and 11 saddles, some of which may be the same", "hops": [{"hop": "Cl moves to another place", "its_move_Å": 3.25, "its_metals": {"kept": "Zn", "lost": "Zn3", "gained": "Zn2"}, "from_its_site_at_the_start_and_the_end_Å": [0.5, 3.0], "an_O_ends_within_1_Å_of_where_it_was": false, "saddles_on_the_way": 2, "film's_change": {"furthest_move": "Cl by 3.25 Å", "move_over_0.5_Å": "1 Cl, 2 O and 1 Zn", "bonds_broken": "1 Zn–O", "bonds_made": "1 In–O and 2 Zn–O"}, "saddle": {"its_unstable_mode_moves_most": "Zn", "its_anions": [{"atom": "Cl", "its_metals_(and_how_many_O_each_has)": "Zn at 2.25 Å (3 O), Zn at 2.30 Å (4 O), Zn at 2.33 Å (2 O)", "Bader_charge_e": -0.63}], "moving_O's_metals": "Zn at 1.91 Å (4 O), Zn at 1.95 Å (4 O), Zn at 2.03 Å (4 O), In at 2.50 Å (6 O)", "atoms_within_3.5_Å_of_the_moving_O_xyz": "O 0.00 0.00 0.00; Zn 1.17 1.02 1.11; Zn -1.22 0.80 -1.30; Zn -0.09 -1.75 1.04; In 2.09 -1.02 -0.89; Zn -2.25 0.72 1.19; O 2.65 1.04 -0.30; O -1.28 -0.70 -2.60; O 1.77 -2.32 0.80; Cl -2.39 -1.60 1.05; O -0.04 -1.20 2.92; O 1.65 0.08 -2.76; O -3.07 0.91 -0.47; O -0.66 -3.37 -0.18", "imaginary_wavenumber_cm⁻¹": 81}, "end": {"it_is": "a chloride ion", "its_anions": [{"atom": "Cl", "its_metals_(and_how_many_O_each_has)": "Zn at 2.25 Å (3 O), Zn at 2.32 Å (4 O), Zn at 2.63 Å (3 O)", "Bader_charge_e": -0.65}]}, "end_over_the_start_eV": {"r²SCAN": 1.53, "HSE06": 1.65, "DD-PBE0": 1.65, "HISS": 1.74, "HSE06, relaxed": 1.67}, "barrier_eV": {"r²SCAN": 1.81, "HSE06": 1.91, "DD-PBE0": 1.91, "HISS": 1.95, "HSE06, relaxed": 1.93}, "barrier's_range_across_methods": {"eV": 0.14, "percent_of_their_mean": 7}, "repeats": [{"method": "Exact exchange with RPA correlation in our DFT code, on r²SCAN's orbitals, with a screening cutoff of 200 eV and at the same k-point and structures. The program warns of so coarse a mesh, but in one InGaZnO₄ cell a 2×2×2 one moved a level and two barriers of vacancies or H by under 0.01 eV (about 1% of a barrier).", "barrier_eV": 1.98}], "zero-point_change_eV": 0.02, "rates": {"100 °C": {"prefactor_THz": 0.79, "log10_of_the_rate_per_second": {"r²SCAN": -12.6, "HSE06": -13.9, "DD-PBE0": -13.9, "HISS": -14.5, "HSE06, relaxed": -14.2}, "range_in_decades": 1.9}, "250 °C": {"prefactor_THz": 0.88, "log10_of_the_rate_per_second": {"r²SCAN": -5.5, "HSE06": -6.5, "DD-PBE0": -6.5, "HISS": -6.9, "HSE06, relaxed": -6.7}, "range_in_decades": 1.4}, "400 °C": {"prefactor_THz": 0.92, "log10_of_the_rate_per_second": {"r²SCAN": -1.6, "HSE06": -2.3, "DD-PBE0": -2.3, "HISS": -2.7, "HSE06, relaxed": -2.5}, "range_in_decades": 1.1}}}], "barriers_of_the_other_hops_that_were_found,_in_r²SCAN_at_the_lower_cutoff_eV": [2.68, 3.17, 3.43], "notes": ["While its hops were searched, it settled 0.14 eV under the first search's lowest form, in r²SCAN, and they start from there."]}], "note_on_the_runs": "A run of rough relaxations has up to four, with the time of all and the steps of the longest.", "run_times": ["rough r²SCAN relaxations of a search, in our DFT code, 10 runs (150 atoms): 195 to 1,896 s each on 4 vCPUs (AMD EPYC, AMD EPYC 9755, Intel Xeon).", "rough r²SCAN bands, with their saddles and descents, in our DFT code, 23 runs (150 atoms): 137 to 3,261 s each on 4 vCPUs (AMD EPYC, AMD EPYC 9755, Intel Xeon).", "r²SCAN saddle search and single point, in our DFT code (150 atoms): 262 s on 8 vCPUs (AMD EPYC 9755).", "single points in HSE06, DD-PBE0, HISS, with the search for lower states, in our DFT code, 2 runs (150 atoms): 38 to 50 s each on one H100.", "HSE06 saddle search and single point, in our DFT code (150 atoms): 23 s on one H100.", "r²SCAN relaxation and single point, in our DFT code (150 atoms): 236 s on 8 vCPUs (AMD EPYC 9755).", "HSE06 relaxation and single point, in our DFT code (150 atoms): 22 s on one H100.", "the whole cell's rough r²SCAN force constants, by finite differences, in our DFT code, 2 runs (150 atoms): 137 to 139 s each on one H100.", "single point with r²SCAN, then the RPA, in our DFT code, 2 runs (150 atoms): 76 to 80 s each on one H100."]}